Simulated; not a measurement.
{"formula": "CaAg2F8", "space_group": "P4/mcc", "property": "effective masses", "method": {"name": "r²SCAN without spin–orbit coupling or phonons, as the bare bands' conductivity masses, averaged over each edge's carriers at 300 K", "program": "The DFT code and BoltzTraP2 26.3.1"}, "notes": ["A carrier's mass is the harmonic mean over directions.", "The distance to the next band is the least at one k-point, among the states within 0.1 eV of the edge.", "The remaining notes are on the crystal's structure and ground state.", "In our tests on oxides and fluorides of Cu or Ag that is beyond divalent, the gap in r²SCAN was typically 45 to 65% narrower than HSE06's, which may itself be too wide."], "caution": "Some of these results are doubtful; see the notes after them.", "values": {"electron_mass_mₑ": 2.4, "electron_masses_by_direction_mₑ": {"in the ab plane": 4.0, "along c": 1.4}, "electron_density_of_states_mass_mₑ": 2.5, "effective_density_of_conduction_states_at_300_K_per_cm3": 1e+20, "conduction_bottom_at": "M", "distance_to_the_next_conduction_band_eV": 0.1, "hole_mass_mₑ": 3.6, "hole_masses_by_direction_mₑ": {"in the ab plane": 2.9, "along c": 7.3}, "hole_density_of_states_mass_mₑ": 4.0, "effective_density_of_valence_states_at_300_K_per_cm3": 2e+20, "valence_top_at": "Γ", "distance_to_the_next_valence_band_eV": 0.0}, "structure": {"cell": {"a": 5.583, "c": 10.602}, "sites": [["Ag", "4e", 0, 0.5, 0], ["Ca", "2a", 0, 0, 0.25], ["F", "16n", 0.1594, 0.3081, 0.1251]], "relaxed_in": "r²SCAN", "starting_structure": "a guess, made by putting other elements into another crystal's structure, and relaxing or resizing it with learned potentials"}, "ground_state": {"method": "r²SCAN", "program": "dft", "energy_above_hull_meV_per_atom": 0, "magnetic_order": "none"}, "notes_on_the_results": {"notes": ["The gap of these bands, 1.80 eV, is well under HSE06's with spin–orbit coupling, 3.41, so their edges may be other states than the real ones, or have other shapes."], "on_the_method": {"known_error": "We have no test on bands as narrow as its holes', whose masses depend strongly on the functional, and whose real carriers often hop as small polarons."}}, "run_times": {"this_property": ["r²SCAN single point with band energies, 5 runs (22 atoms, 36 k-points): from 11 s (bands at 30 k-points) to 30 s (bands at 320 k-points) on 16 vCPUs (AMD EPYC), summing to 96 s.", "BoltzTraP2, band interpolation and Boltzmann transport (22 atoms, 10 bands, 261 irreducible k-points): 7 s on 4 vCPUs (Intel Xeon).", "Together these used 26 vCPU-minutes."]}}